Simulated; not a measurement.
{"material": "R-3m PdCoO₂(0001) on I4₁/amd LuPO₄(110)", "family": "metals on semiconductors and insulators", "design": {"substrate": "LuPO4", "film": "PdCoO2", "fit": 1}, "method": "One abrupt interface between two stoichiometric slabs in vacuum, at 0 K, with the film strained to the substrate. Indices are on the axes of each space group's standard setting. Each crystal was relaxed beforehand in r²SCAN+rVV10 in VASP. The learned potential PET-MAD ranked its faces and endings, and with D3 chose the arrangement, and but for magnetic metals and some other magnets set the film's thinning and inner displacements and each slab's far face, which DFT holds as they are. r²SCAN+rVV10 in our DFT code (PAW, 480 eV, dipole correction) relaxed up to 6 Å on each side of the interface, and the same atoms of each slab alone, for up to three pairs of endings. The values are those of the pair with the highest work of separation less the cost of its two cuts, which is the potential's less what the bare slabs gain in DFT. Band edges are those of the unstrained bulk crystals in HSE06, plus any spin–orbit shift from r²SCAN in VASP, lined up by the atoms' potentials in each slab's middle, and followed to the interface along any field there.", "check_against_measurements": {"summary": "The barriers were compared with published measurements on 249 pairs, whatever face was measured and with a pair's two barriers related by its measured gap, and were 0.45 eV off for electrons and 0.53 for holes (root mean square), with the largest misses on wide gaps. Their differences between two substrates under one metal beat predicting none, though for electrons only narrowly without the gaps of over 5 eV, but those between two metals on one substrate didn't: they were 0.44 eV off against 0.38, though 70% of those measured at 0.2 eV or more had the right sign. The works were compared with those of 62 pairs, mostly from liquid drops on ceramics or glass and then raised by 28% (the median by which the solid metals' calculated surface energies exceed their liquids' measured surface tensions), and were 0.76 J/m² too high on average, most of all on nitrides, SiC and diamond, and their differences were worse than predicting none (1.04 against 0.54 J/m²). The dipole is unchecked. Where two metals' barriers were calculated to differ by 0.65 eV or more, the measured difference was typically a third of that, so a ranking of metals is the calculation's, and may not hold in real contacts. The 25 electron barriers that were calculated at 0.6 eV or less, with 1.5 eV or more for holes, were 0.5 eV too low on average. About a fifth of the library was added after this comparison: most of its magnets, ordered alloys and semimetals, every crystal of over 24 atoms, and those with Pr, Nd or a noble gas. Eleven electron barriers with those metals, seven of them Cr's, were then 0.77 eV off, or 0.43 without Cr on BN, which was 2.2 eV too low. Three more were stopped unfinished.", "properties": {"electron barrier": {"bar": "missed, with an error in a change of substrate of 0.63 eV, against a bar of 0.40 and 1.31 for predicting no change", "least_change_taken_as_resolved": "0.65 eV"}, "hole barrier": {"bar": "missed, with an error in a change of substrate of 0.80 eV, against a bar of 0.40 and 1.71 for predicting no change", "least_change_taken_as_resolved": "0.8 eV"}}, "failed": {"a barrier's change between two metals on one substrate": "an error of 0.44 eV, against a bar of 0.40 and 0.38 for predicting no change", "work of separation": "an error in a change of 1.04 J/m², against a bar of 0.45 and 0.54 for predicting no change"}}, "known_limit": "Against measurements of liquid metals on crystals with a gap, this method's works of separation did worse than predicting no change. They are those of ideal, clean faces, and can be many times the measured ones, above all on diamond, SiC and nitrides. Where our DFT code holds a lanthanide's 4f shell in the core, it uses pslibrary's PAW files with an added f projector. That projector was set by agreement with VASP, so a repeat in VASP isn't wholly independent.", "warnings": ["The 4f electrons of Lu are held in the core, as for a trivalent atom, by pslibrary's PAW files with an added f projector that was set by agreement with VASP.", "Nothing tests how far the two crystals would react in time, or whether this interface could be grown. Other faces, endings or oxygen contents can give very different values."], "substrate": {"formula": "LuPO4", "space_group": "I4_1/amd", "lattice_lengths_A": [6.708, 6.708, 5.913], "face": "(110)", "cells_in_the_ending": 1, "outer_planes_before_relaxing": "O₂, LuP at 0.8 Å, O₂ at 1.7 Å, O₂ at 2.4 Å", "on_the_relaxed_bare_face": "each element's outermost atom lies at a depth of 0.0 Å for O, 0.8 Å for P and 1.0 Å for Lu", "hse06_gap_eV": 8.29, "r2scan_rvv10_gap_without_spin_orbit_coupling_eV": 7.06, "spin_orbit_coupling_included": true, "bare_ionisation_energy_eV": 9.15, "bare_electron_affinity_eV": 0.86}, "film": {"formula": "PdCoO2", "space_group": "R-3m", "lattice_lengths_A": [2.817, 2.817, 17.74], "face": "(0001)", "cells_in_the_ending": 1, "outer_planes_before_relaxing": "Pd, O at 2.0 Å, Co at 3.0 Å", "on_the_relaxed_bare_face": "each element's outermost atom lies at a depth of 0.0 Å for Pd, 2.0 Å for O and 3.0 Å for Co", "note": "The lattice lengths are the unstrained crystal's, and the bare levels the strained film's.", "bare_work_function_eV": 4.44}, "fit": "4 cells of PdCoO₂(0001) on 1 of LuPO₄(110), with [11-20] along [1-1-1], in 28.0 Å² and 80 atoms; the film is strained by +5.0% and −2.8% in the plane and −0.2% along its normal", "values": {"electron_barrier_eV": 4.21, "hole_barrier_eV": 4.08, "work_of_separation_J_per_m2": 1.71, "shortest_distance_across_A": 2.05, "interface_dipole_eV": -0.63}, "standard_errors": {}, "definitions": {"electron_barrier_eV": "The substrate's conduction edge less the Fermi level.", "hole_barrier_eV": "The Fermi level less the substrate's valence edge.", "work_of_separation_J_per_m2": "The energy to part the interface into two relaxed slabs, with the film still strained.", "shortest_distance_across_A": "The shortest distance between an atom of the substrate and one of the film.", "interface_dipole_eV": "How far joining raises the film's levels against the substrate's, from where a common vacuum level puts them."}, "search": ["the learned potential PET-MAD, with D3's dispersion, relaxed 32 placings of 2 pairs of endings, and has a work of separation of 1.65 J/m² for this one", "LuPO₄ ends, before relaxing and in one cell of its face, in O₂, LuP at 0.8 Å, O₂ at 1.7 Å, O₂ at 2.4 Å", "PdCoO₂ ends, before relaxing and in one cell of its face, in Pd, O at 2.0 Å, Co at 3.0 Å"], "other_endings": ["in the same DFT with PdCoO₂ ending in O, Co at 1.0 Å, O at 1.9 Å, which ranks 1.32 J/m² behind: electron barrier 6.79 eV, hole barrier 1.50 eV, dipole +0.23 eV and work of separation 0.43 J/m², with a bare work function of 7.88 eV for PdCoO₂ and O–O nearest across (its joined cell's furthest atom, of O, moved 0.16 Å)"], "bonding": "shortest distance across 2.05 Å (Pd–O, the film's atom first); contacts within 1.17 times their covalent radii and 0.7 Å of both atoms' shortest: Pd–O 7.1 per nm² at 2.05 Å, Pd–Lu 7.1 per nm² at 2.96–2.97 Å", "structure": {"cell_A": [[5.589, 0.0, 0.0], [-2.462, 5.018, 0.0], [0.0, 0.0, 43.2]], "symbols": "O O Lu P O O O O Lu P O O O O Lu P O O O O Lu P O O O O Lu P O O O O Lu P O O O O Lu P O O O O Lu P O O O Co O Pd O Co O Pd O Co O Pd O Co O Pd O Co O Pd O Co O Pd O Co O Pd O Co O Pd", "substrate_atoms": 48, "positions_from_the_learned_potential_A": [[4.39, 1.2, 6.53], [-1.26, 3.81, 6.52], [0.33, 5.02, 7.54], [4.36, 2.51, 7.32], [3.08, 2.23, 8.22], [0.04, 2.78, 8.22], [1.24, 0.35, 9.03], [1.88, 4.67, 9.03], [1.56, 2.51, 9.82], [5.59, 0.0, 9.86], [-0.2, 1.26, 10.71], [3.33, 3.75, 10.71], [0.55, 3.76, 11.41], [2.58, 1.26, 11.41], [-1.23, 2.51, 12.26], [0.33, 5.02, 12.26], [-0.89, 4.65, 13.11], [4.02, 0.37, 13.11], [2.79, 2.88, 13.79], [0.34, 2.14, 13.79], [0.0, 0.0, 14.63], [1.56, 2.51, 14.63], [1.36, 3.77, 15.48], [1.77, 1.24, 15.48], [4.57, 1.24, 16.16], [-1.44, 3.77, 16.16], [0.33, 5.02, 17.0], [-1.23, 2.51, 17.0], [3.13, 2.14, 17.85], [-0.0, 2.88, 17.85], [1.23, 0.37, 18.53], [1.9, 4.65, 18.53], [1.56, 2.51, 19.38], [0.0, 0.0, 19.38], [-0.22, 1.26, 20.23], [3.35, 3.76, 20.23], [0.56, 3.76, 20.97], [2.57, 1.26, 20.97], [-1.23, 2.51, 21.77], [0.33, 5.02, 21.82], [-0.89, 4.63, 22.67], [4.02, 0.38, 22.67], [2.8, 2.92, 23.34], [0.33, 2.1, 23.34], [5.59, 0.0, 24.24], [1.56, 2.51, 24.16], [1.28, 3.79, 24.97], [1.85, 1.22, 24.96], [-0.44, 2.87, 36.68], [0.99, 3.72, 35.82], [2.42, 4.57, 34.85], [2.43, 4.56, 32.88], [2.44, 4.55, 30.88], [-0.5, 2.9, 29.94], [0.93, 3.76, 28.98], [1.0, 3.77, 27.0], [2.35, 2.87, 36.68], [-1.8, 3.72, 35.82], [-0.38, 4.57, 34.85], [-0.36, 4.56, 32.88], [-0.35, 4.55, 30.88], [2.3, 2.91, 29.93], [3.73, 3.75, 29.02], [-1.81, 3.74, 26.87], [0.79, 0.36, 36.68], [2.22, 1.21, 35.82], [3.65, 2.06, 34.85], [3.66, 2.05, 32.88], [3.67, 2.05, 30.88], [0.73, 0.39, 29.94], [2.17, 1.24, 28.98], [2.12, 1.23, 27.0], [3.59, 0.36, 36.68], [-0.57, 1.21, 35.82], [0.85, 2.06, 34.85], [0.87, 2.05, 32.88], [0.88, 2.04, 30.88], [3.53, 0.4, 29.93], [4.95, 1.24, 29.02], [4.94, 1.24, 26.86]], "relaxed_positions_A": [[4.39, 1.2, 6.53], [-1.26, 3.81, 6.52], [0.33, 5.02, 7.54], [4.36, 2.51, 7.32], [3.08, 2.23, 8.22], [0.04, 2.78, 8.22], [1.24, 0.35, 9.03], [1.88, 4.67, 9.03], [1.56, 2.51, 9.82], [5.59, 0.0, 9.86], [-0.2, 1.26, 10.71], [3.33, 3.75, 10.71], [0.55, 3.76, 11.41], [2.58, 1.26, 11.41], [-1.23, 2.51, 12.26], [0.33, 5.02, 12.26], [-0.89, 4.65, 13.11], [4.02, 0.37, 13.11], [2.79, 2.88, 13.79], [0.34, 2.14, 13.79], [0.0, 0.0, 14.63], [1.56, 2.51, 14.63], [1.36, 3.77, 15.48], [1.77, 1.24, 15.48], [4.57, 1.24, 16.16], [-1.44, 3.77, 16.16], [0.33, 5.02, 17.0], [-1.23, 2.51, 17.0], [3.13, 2.14, 17.85], [-0.0, 2.88, 17.85], [1.23, 0.37, 18.53], [1.9, 4.65, 18.53], [1.56, 2.51, 19.38], [0.0, 0.0, 19.38], [-0.21, 1.27, 20.22], [3.34, 3.75, 20.22], [0.55, 3.75, 20.93], [2.58, 1.26, 20.92], [-1.23, 2.51, 21.75], [0.33, 5.02, 21.78], [-0.89, 4.62, 22.62], [4.02, 0.39, 22.62], [2.8, 2.93, 23.26], [0.34, 2.09, 23.27], [5.59, -0.0, 24.17], [1.57, 2.51, 24.09], [1.3, 3.79, 24.9], [1.84, 1.22, 24.9], [-0.46, 2.88, 36.61], [0.98, 3.73, 35.76], [2.4, 4.58, 34.78], [2.41, 4.57, 32.81], [2.42, 4.56, 30.82], [-0.51, 2.9, 29.87], [0.92, 3.77, 28.91], [1.02, 3.77, 26.93], [2.34, 2.88, 36.61], [-1.82, 3.73, 35.76], [-0.39, 4.58, 34.78], [-0.38, 4.57, 32.81], [-0.37, 4.56, 30.82], [2.29, 2.91, 29.87], [3.71, 3.76, 28.94], [-1.78, 3.75, 26.77], [0.77, 0.37, 36.61], [2.21, 1.22, 35.76], [3.63, 2.07, 34.78], [3.65, 2.06, 32.81], [3.66, 2.06, 30.82], [0.72, 0.39, 29.87], [2.16, 1.25, 28.91], [2.11, 1.23, 26.93], [3.57, 0.37, 36.61], [-0.59, 1.22, 35.76], [0.84, 2.07, 34.78], [0.85, 2.06, 32.81], [0.86, 2.05, 30.82], [3.52, 0.4, 29.87], [4.94, 1.24, 28.94], [4.92, 1.26, 26.77]], "largest_force_eV_per_A": 0.074}, "run_times": ["structure search with the learned potential PET-MAD and D3 (80 atoms): 199 s on 16 vCPUs (AMD EPYC).", "r²SCAN+rVV10 potentials and edges of a bulk crystal in our DFT code (12 atoms): 5 s on 16 vCPUs (AMD EPYC).", "HSE06 band edges of a bulk crystal in our DFT code (12 atoms): 121 s on 16 vCPUs (Intel Xeon).", "r²SCAN+rVV10 relaxation of a slab in our DFT code, 4 runs (48 to 80 atoms): 286 to 3,963 s each on 16 vCPUs (Intel Xeon).", "r²SCAN+rVV10 single point of a slab in our DFT code, 3 runs (48 to 80 atoms): 112 to 1,609 s each on 16 vCPUs (Intel Xeon).", "r²SCAN+rVV10 relaxation of a slab in our DFT code, 2 runs (32 atoms): 63 to 114 s each on 16 vCPUs (Intel Xeon).", "r²SCAN+rVV10 single point of a slab in our DFT code, 2 runs (32 atoms): 40 to 57 s each on 16 vCPUs (Intel Xeon)."]}